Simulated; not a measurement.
{"material": "Cmcm TaB(010) on P-4m2 HgCdTe₂(001) [zincblende (100)]", "family": "metals on semiconductors and insulators", "design": {"substrate": "HgCdTe2", "film": "TaB", "fit": 1}, "method": "One abrupt interface between two stoichiometric slabs in vacuum, at 0 K, with the film strained to the substrate. Indices are on the axes of each space group's standard setting. Each crystal was relaxed beforehand in r²SCAN+rVV10 in VASP. The learned potential PET-MAD ranked its faces and endings, and with D3 chose the arrangement, and but for magnetic metals and some other magnets set the film's thinning and inner displacements and each slab's far face, which DFT holds as they are. r²SCAN+rVV10 in our DFT code (PAW, 480 eV, dipole correction) relaxed up to 6 Å on each side of the interface, and the same atoms of each slab alone, for up to three pairs of endings. The values are those of the pair with the highest work of separation less the cost of its two cuts, which is the potential's less what the bare slabs gain in DFT. Band edges are those of the unstrained bulk crystals in HSE06, plus any spin–orbit shift from r²SCAN in VASP, lined up by the atoms' potentials in each slab's middle, and followed to the interface along any field there.", "check_against_measurements": {"summary": "The barriers were compared with published measurements on 249 pairs, whatever face was measured and with a pair's two barriers related by its measured gap, and were 0.45 eV off for electrons and 0.53 for holes (root mean square), with the largest misses on wide gaps. Their differences between two substrates under one metal beat predicting none, though for electrons only narrowly without the gaps of over 5 eV, but those between two metals on one substrate didn't: they were 0.44 eV off against 0.38, though 70% of those measured at 0.2 eV or more had the right sign. The works were compared with those of 62 pairs, mostly from liquid drops on ceramics or glass and then raised by 28% (the median by which the solid metals' calculated surface energies exceed their liquids' measured surface tensions), and were 0.76 J/m² too high on average, most of all on nitrides, SiC and diamond, and their differences were worse than predicting none (1.04 against 0.54 J/m²). The dipole is unchecked. Where two metals' barriers were calculated to differ by 0.65 eV or more, the measured difference was typically a third of that, so a ranking of metals is the calculation's, and may not hold in real contacts. The 25 electron barriers that were calculated at 0.6 eV or less, with 1.5 eV or more for holes, were 0.5 eV too low on average. About a fifth of the library was added after this comparison: most of its magnets, ordered alloys and semimetals, every crystal of over 24 atoms, and those with Pr, Nd or a noble gas. Eleven electron barriers with those metals, seven of them Cr's, were then 0.77 eV off, or 0.43 without Cr on BN, which was 2.2 eV too low. Three more were stopped unfinished.", "properties": {"electron barrier": {"bar": "missed, with an error in a change of substrate of 0.63 eV, against a bar of 0.40 and 1.31 for predicting no change", "least_change_taken_as_resolved": "0.65 eV"}, "hole barrier": {"bar": "missed, with an error in a change of substrate of 0.80 eV, against a bar of 0.40 and 1.71 for predicting no change", "least_change_taken_as_resolved": "0.8 eV"}}, "failed": {"a barrier's change between two metals on one substrate": "an error of 0.44 eV, against a bar of 0.40 and 0.38 for predicting no change", "work of separation": "an error in a change of 1.04 J/m², against a bar of 0.45 and 0.54 for predicting no change"}}, "warnings": ["Spin–orbit coupling may close or invert HgCdTe₂'s gap, which these edges don't allow for, so they may be out by a few tenths of an eV.", "Under this face, HgCdTe₂'s ordered cell has planes with unlike shares of Hg and Cd, where a random alloy's are alike. So its bare levels and the values belong to this ordering and ending, and needn't be the alloy's.", "HgCdTe₂ is a small ordered cell, which stands for a crystal whose mixed atoms are usually disordered. Its gap and band edges may differ from a random one's by a few tenths of an eV.", "Nothing tests how far the two crystals would react in time, or whether this interface could be grown. Other faces, endings or oxygen contents can give very different values."], "caution": "Some of these results are doubtful; see the notes after them.", "substrate": {"formula": "HgCdTe2", "space_group": "P-4m2", "lattice_lengths_A": [4.609, 4.609, 6.555], "face": "(001)", "cells_in_the_ending": 2, "outer_planes_before_relaxing": "Hg, Te₂ at 1.6 Å", "on_the_relaxed_bare_face": "each element's outermost atom lies at a depth of 0.0 Å for Hg, 0.1 Å for Te and 1.8 Å for Cd", "hse06_gap_eV": 0.43, "r2scan_rvv10_gap_without_spin_orbit_coupling_eV": 0.29, "spin_orbit_coupling_included": true, "bare_ionisation_energy_eV": 5.08, "bare_electron_affinity_eV": 4.65}, "film": {"formula": "TaB", "space_group": "Cmcm", "lattice_lengths_A": [3.273, 8.664, 3.15], "face": "(010)", "cells_in_the_ending": 1, "outer_planes_before_relaxing": "Ta, B at 0.7 Å, B at 1.8 Å, Ta at 2.5 Å", "on_the_relaxed_bare_face": "each element's outermost atom lies at a depth of 0.0 Å for Ta and 0.7 Å for B", "note": "The lattice lengths are the unstrained crystal's, and the bare levels the strained film's.", "bare_work_function_eV": 4.2}, "fit": "4 cells of TaB(010) on 2 of HgCdTe₂(001), with [100] along [110], in 42.5 Å² and 80 atoms; the film is strained by +3.5% and −0.4% in the plane and −0.5% along its normal", "values": {"electron_barrier_eV": -0.44, "hole_barrier_eV": 0.87, "work_of_separation_J_per_m2": 2.67, "shortest_distance_across_A": 2.79, "interface_dipole_eV": -0.0}, "standard_errors": {"electron_barrier_eV": 0.44, "hole_barrier_eV": 0.44, "interface_dipole_eV": 0.44}, "definitions": {"electron_barrier_eV": "The substrate's conduction edge less the Fermi level.", "hole_barrier_eV": "The Fermi level less the substrate's valence edge.", "work_of_separation_J_per_m2": "The energy to part the interface into two relaxed slabs, with the film still strained.", "shortest_distance_across_A": "The shortest distance between an atom of the substrate and one of the film.", "interface_dipole_eV": "How far joining raises the film's levels against the substrate's, from where a common vacuum level puts them.", "standard_errors": "Rough allowances for tied endings, a field in a slab, charge in r²SCAN's bands or a semimetal's gap on the k-mesh. They aren't statistical, and leave out the method's own error."}, "search": ["the learned potential PET-MAD, with D3's dispersion, relaxed 32 placings of 2 pairs of endings, and has a work of separation of 2.40 J/m² for this one", "HgCdTe₂(001) is made neutral by a partly filled outer plane, and ends, before relaxing and in 2 cells of its face, in Hg, Te₂ at 1.6 Å", "TaB ends, before relaxing and in one cell of its face, in Ta, B at 0.7 Å, B at 1.8 Å, Ta at 2.5 Å", "HgCdTe₂'s indices are on its ordered cell's axes, and its (001) is the (100) face of its parent zincblende"], "other_endings": ["in the same DFT with TaB ending in B, Ta at 0.7 Å, Ta at 2.5 Å, which ranks 1.71 J/m² behind: electron barrier 0.05 eV, hole barrier 0.39 eV, dipole +0.23 eV and work of separation 0.66 J/m², with a bare work function of 4.93 eV for TaB and B–Hg nearest across (its joined cell's furthest atom, of Hg, moved 1.20 Å; less sure, for charge in r²SCAN's own bands, a rearranged joined cell and a rearranged bare slab)"], "bonding": "shortest distance across 2.79 Å (B–Te, the film's atom first); contacts within 1.17 times their covalent radii and 0.7 Å of both atoms' shortest: Ta–Te 14.1 per nm² at 2.86–3.00 Å, Ta–Hg 4.7 per nm² at 2.87–2.89 Å, Ta–Cd 9.4 per nm² at 3.03–3.15 Å", "structure": {"cell_A": [[4.609, 4.609, 0.0], [-4.609, 4.609, 0.0], [0.0, 0.0, 50.4]], "symbols": "Hg Te Te Cd Cd Te Te Hg Hg Te Te Cd Cd Te Te Hg Hg Te Te Cd Cd Te Te Hg Hg Te Te Cd Cd Te Te Hg Ta B B Ta Ta B B Ta Ta B B Ta Ta B B Ta Ta B B Ta Ta B B Ta Ta B B Ta Ta B B Ta Ta B B Ta Ta B B Ta Ta B B Ta Ta B B Ta", "substrate_atoms": 32, "positions_from_the_learned_potential_A": [[0.0, 0.0, 7.18], [0.0, 6.58, 7.29], [-0.0, 2.63, 7.3], [-2.3, 6.91, 8.99], [2.3, 6.9, 8.99], [2.32, 4.6, 10.62], [-2.32, 4.6, 10.62], [0.0, 0.0, 12.27], [0.0, 4.61, 12.27], [-0.0, 6.91, 13.91], [0.0, 2.3, 13.91], [-2.3, 6.91, 15.55], [2.3, 6.91, 15.55], [2.3, 4.61, 17.18], [-2.3, 4.61, 17.18], [0.0, 0.0, 18.82], [0.0, 4.61, 18.82], [-0.0, 6.91, 20.47], [0.0, 2.3, 20.47], [-2.3, 6.91, 22.1], [2.3, 6.91, 22.1], [2.3, 4.61, 23.73], [-2.3, 4.61, 23.73], [0.0, 0.0, 25.38], [0.0, 4.61, 25.38], [0.54, 6.88, 26.95], [-0.17, 2.37, 27.17], [-2.09, 6.9, 27.7], [-0.61, 2.87, 30.04], [2.67, 4.26, 29.81], [-2.83, 5.19, 30.29], [0.57, 6.4, 29.79], [0.54, 4.11, 43.22], [2.84, 4.11, 42.52], [1.69, 5.26, 41.5], [-0.62, 0.65, 40.77], [1.69, 5.26, 38.97], [-0.62, 0.65, 38.26], [0.54, 4.1, 37.19], [2.84, 4.11, 36.49], [0.54, 4.1, 34.66], [2.84, 4.1, 33.92], [1.68, 5.26, 32.93], [-0.6, 0.62, 32.14], [-1.77, 1.8, 43.22], [0.54, 1.8, 42.52], [-0.62, 2.95, 41.5], [1.69, 2.95, 40.77], [-0.62, 2.95, 38.97], [1.69, 2.95, 38.26], [-1.77, 1.8, 37.19], [0.54, 1.8, 36.5], [-1.76, 1.8, 34.66], [0.54, 1.8, 33.95], [-0.62, 2.96, 32.93], [1.7, 2.95, 32.14], [-1.77, 6.41, 43.22], [0.54, 6.41, 42.52], [-0.62, 7.56, 41.5], [-2.92, 2.95, 40.77], [-0.62, 7.56, 38.97], [-2.92, 2.95, 38.26], [-1.77, 6.41, 37.19], [0.54, 6.41, 36.49], [-1.77, 6.42, 34.68], [0.54, 6.41, 33.95], [-0.62, 7.56, 32.93], [-2.92, 2.97, 32.2], [-4.07, 4.11, 43.22], [-1.77, 4.11, 42.52], [-2.92, 5.26, 41.5], [-0.62, 5.26, 40.77], [-2.92, 5.26, 38.97], [-0.62, 5.26, 38.26], [-4.07, 4.1, 37.19], [-1.77, 4.1, 36.49], [-4.08, 4.1, 34.68], [-1.77, 4.11, 33.97], [-2.92, 5.26, 33.04], [-0.62, 5.26, 32.19]], "relaxed_positions_A": [[0.0, 0.0, 7.18], [0.0, 6.58, 7.29], [-0.0, 2.63, 7.3], [-2.3, 6.91, 8.99], [2.3, 6.9, 8.99], [2.32, 4.6, 10.62], [-2.32, 4.6, 10.62], [0.0, 0.0, 12.27], [0.0, 4.61, 12.27], [0.0, 6.91, 13.91], [0.0, 2.3, 13.91], [-2.3, 6.91, 15.55], [2.3, 6.91, 15.55], [2.3, 4.61, 17.18], [-2.3, 4.61, 17.18], [0.0, 0.0, 18.82], [0.0, 4.61, 18.82], [0.0, 6.91, 20.47], [0.0, 2.3, 20.47], [-2.3, 6.91, 22.1], [2.3, 6.91, 22.1], [2.3, 4.61, 23.73], [-2.3, 4.61, 23.73], [0.0, 0.0, 25.38], [0.0, 4.61, 25.38], [0.45, 6.88, 26.95], [-0.26, 2.36, 27.12], [-2.19, 6.83, 27.67], [-0.63, 2.92, 30.09], [2.72, 4.23, 29.75], [-2.8, 5.2, 30.28], [0.62, 6.37, 29.84], [0.53, 4.13, 43.24], [2.84, 4.13, 42.54], [1.69, 5.28, 41.51], [-0.62, 0.67, 40.78], [1.69, 5.28, 38.98], [-0.62, 0.67, 38.28], [0.53, 4.13, 37.21], [2.84, 4.13, 36.5], [0.54, 4.12, 34.67], [2.84, 4.13, 33.89], [1.68, 5.29, 32.92], [-0.59, 0.65, 32.09], [-1.77, 1.82, 43.24], [0.53, 1.82, 42.54], [-0.62, 2.97, 41.51], [1.69, 2.97, 40.78], [-0.62, 2.97, 38.98], [1.69, 2.97, 38.28], [-1.77, 1.82, 37.21], [0.53, 1.82, 36.5], [-1.76, 1.82, 34.66], [0.53, 1.83, 33.95], [-0.61, 2.98, 32.97], [1.69, 2.96, 32.1], [-1.77, 6.43, 43.24], [0.53, 6.43, 42.54], [-0.62, 7.58, 41.51], [-2.92, 2.97, 40.78], [-0.62, 7.58, 38.98], [-2.92, 2.97, 38.28], [-1.77, 6.43, 37.21], [0.54, 6.43, 36.5], [-1.77, 6.44, 34.68], [0.54, 6.43, 33.93], [-0.62, 7.58, 32.93], [-2.91, 3.02, 32.19], [-4.07, 4.13, 43.24], [-1.77, 4.13, 42.54], [-2.92, 5.28, 41.51], [-0.62, 5.28, 40.78], [-2.92, 5.28, 38.98], [-0.62, 5.28, 38.28], [-4.07, 4.13, 37.21], [-1.77, 4.12, 36.5], [-4.09, 4.12, 34.68], [-1.77, 4.13, 33.99], [-2.93, 5.29, 33.06], [-0.65, 5.27, 32.19]], "largest_force_eV_per_A": 0.055}, "notes_on_the_results": {"known_limit": "Against measurements of liquid metals on crystals with a gap, this method's works of separation did worse than predicting no change. They are those of ideal, clean faces, and can be many times the measured ones, above all on diamond, SiC and nitrides. ", "warnings": ["HgCdTe₂'s bare levels, and so the dipole, are those of its partly filled plane, and may be far from a real surface's. So may the line-up, where the crystals hardly bond.", "The Fermi level has reached r²SCAN's own conduction band, whose carriers hold it back, so the barriers are less sure. The edges are read just behind the relaxed atoms.", "A negative barrier's size isn't reliable, since the edges were corrected after the charge had settled, and the k-mesh misses the band's extremum. It means that there is little or no barrier, and that the other is about the gap.", "The joined cell has rearranged, moving an atom of Hg in HgCdTe₂ by 2.8 Å, and another search could end elsewhere.", "Alone, the slab of HgCdTe₂ has rearranged, moving an atom of Hg by 1.5 Å. Its bare levels are that slab's, and the work is measured against it."]}, "run_times": ["structure search with the learned potential PET-MAD and D3 (80 atoms): 152 s on 16 vCPUs (Intel Xeon).", "r²SCAN+rVV10 potentials and edges of a bulk crystal in our DFT code (4 atoms): 4 s on 16 vCPUs (AMD EPYC).", "HSE06 band edges of a bulk crystal in our DFT code (4 atoms): 8 s on 16 vCPUs (AMD EPYC).", "r²SCAN+rVV10 relaxation of a slab in our DFT code, 4 runs (32 to 80 atoms): 48 to 567 s each on 16 vCPUs (AMD EPYC).", "r²SCAN+rVV10 single point of a slab in our DFT code, 5 runs (32 to 80 atoms): 26 to 303 s each on 16 vCPUs (AMD EPYC, Intel Xeon).", "r²SCAN+rVV10 relaxation of a slab in our DFT code (48 atoms): 125 s on 16 vCPUs (AMD EPYC)."]}